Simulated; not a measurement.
{"property": "cleavage with guests", "host": "Rh", "host_structure": "fcc", "plane": "(1 1 1)", "guest": "V on Rh sites", "coverage": "4.0 per nm², which is 1 in 4 of the plane's own cells", "series": ["The cleavage of fcc Rh on (1 1 1), with guests on Rh sites, 1 in 4 cells", "The cleavage of fcc Rh on (1 1 1), with V on Rh sites"], "definition": "The guests lie in an ordered sheet at the cut. The work of separation is the energy to part the crystal at a cut, per unit area, and so is the sum of the two new faces' energies. The rigid one moves the two sides apart with no atom relaxed, and the traction is its slope with the opening. The relaxed work's change for each guest is the guest's energy on the new face less that in the crystal, which is the segregation energy in Rice and Wang's theory of embrittlement. A negative one weakens the crystal. The number of guests is fixed, as in a fast fracture, and every cell is neutral. The relaxed work takes them from their lowest form in the crystal to their lowest on a face, and the rigid one parts the crystal as it has relaxed around them. The rigid values are those of one cut. The cut one layer further along, or one that leaves the guests on the other half, can be weaker. Other defects of the same atoms in the crystal, such as an interstitial guest beside a vacancy, weren't searched, and may be lower. The z axis is the plane's normal, so a slab's upper face is (1 1 1).", "method": "r²SCAN in VASP 6.6.1 (a patched build), on 28 sites that are 15.4 Å thick, in a cell of 5.37 × 5.37 Å at 60°, with about 12.5 Å of vacuum once they're apart. The learned potential PET-MAD ranked the plane's cuts, of which r²SCAN's lowest was taken, and searched the clean faces for a reconstruction in this cell. It then relaxed the guest from the faces' outermost Rh sites, and from each sort of Rh site in the crystal, in 23 relaxations. r²SCAN relaxed the lowest forms, and every value and structure here is DFT's. In the crystal the plane's lattice and the cell's lean were held, and its height relaxed on the coarser mesh, so the traction at no opening isn't quite zero. The guest started from 6 and 2 μB, which VASP spreads over all its valence electrons, so that its d shell gets under half. In the guest's relaxations, the host's own atoms were given moments only on a face whose clean form has some. Proposed forms in which a layer peels off, or a whole dense plane of a clean face slides onto other sites, were left out, since in a metastable crystal they begin another phase. The slab's middle, with 4 of its atoms, was held as in the crystal. The rest was relaxed on 25 k-points, and the energy is on 75 k-points, with Methfessel–Paxton smearing of 0.16 eV and, where its faces differ, a dipole correction. A relaxation had that only if the slab has a gap and its two vacuum levels differ by over 1 eV. The closed cell has the same points in the plane, and its cut was opened by lengthening its third vector, with fewer points along that as it opens, which can move the curve's tail by up to 3% of the work. All values are from plane waves to 600 eV and the PAW datasets Rh_sv_GW and V_sv_GW. Stresses were corrected for the basis's Pulay stress. Moments, parallel on each face, were tried on any d elements among the atoms that lose bonds. A magnetic state is given if it's over 4 meV lower, so where moments are just setting in, a traction can be too high by a few per cent of the peak. PBEsol, RPBE and r²SCAN+rVV10 repeated the key energies, and the traction at r²SCAN's peak, as single points on its structures, strained to their own lattices, but for r²SCAN+rVV10, which is on r²SCAN's. The other functionals had the starting moments of r²SCAN's magnetic states, and tried no others. Bader's charges are from critic2. Neighbours are listed out to 3.28 Å, or to 1.22 times the nearest one's distance if that is more, and gaps are those on the k-mesh. There is no spin–orbit coupling, zero-point motion or temperature.", "known_errors": "On the cases calculated so far, the main method missed its check against published measurements, most of them taken from abstracts or at second hand: against solutes' measured enthalpies of segregation to elements' surfaces, the sign was right in 63 of 69. The size was off by 85% (0.33 eV) at the median of 30, and typically 1.7 times the measured one, and the order was right in 87% of the pairs whose measurements differ by over 30%. In a few tests, a finer k-mesh, a thicker slab or single points in a second code, our DFT code, moved a guest's change in the relaxed work by about 0.01 eV, or under 1% of its cell's work. A harder search of 9 random cases moved none by over 0.01 eV. Those forms are included, but a face, or a guest on a site, may have a lower one too. The changes in the rigid work and the traction depend far more on the guest's form, and on how it lies to the cut: with N in AlN, two equally low forms give the first as 0.0 and −1.0 eV. ", "doubts": ["Some of these results are doubtful; see the notes after them."], "change_in_the_relaxed_work_eV_per_guest": {"r2SCAN": 0.42, "PBEsol": 0.42, "RPBE": 0.49, "r2SCAN+rVV10": 0.38}, "agreement_on_that_change": "The methods agree on the sign. They span 0.11 eV, or 26% of their mean size.", "change_in_the_relaxed_work_percent": {"r2SCAN": 5.9, "PBEsol": 5.6, "RPBE": 8.3, "r2SCAN+rVV10": 4.6}, "change_in_the_rigid_work_eV_per_guest": {"r2SCAN": 0.51, "PBEsol": 0.57, "RPBE": 0.62, "r2SCAN+rVV10": 0.48}, "change_in_the_peak_traction_percent": {"r2SCAN": 3.4, "PBEsol": 3.0, "RPBE": 5.3, "r2SCAN+rVV10": 2.9}, "agreement_on_the_traction's_change": "The methods agree on the sign. They span 2.4 percentage points, or 66% of their mean size.", "relaxed_work_of_separation_J_per_m2": {"with_guests": {"r2SCAN": 4.81, "PBEsol": 5.18, "RPBE": 3.96, "r2SCAN+rVV10": 5.57}, "clean": {"r2SCAN": 4.54, "PBEsol": 4.91, "RPBE": 3.65, "r2SCAN+rVV10": 5.32}}, "peak_traction_GPa": {"with_guests": {"r2SCAN": 35.7, "PBEsol": 39.0, "RPBE": 31.4, "r2SCAN+rVV10": 38.1}, "clean": {"r2SCAN": 34.5, "PBEsol": 37.8, "RPBE": 29.8, "r2SCAN+rVV10": 37.1}}, "cut": {"bonds_broken_in_the_cell": "12 Rh–Rh of 2.69 Å", "outermost_atoms": "4 Rh on both faces", "gap_between_its_atomic_planes_ang": 2.19}, "perfect_crystal_r2SCAN": {"space_group": "Fm-3m (225)", "conventional_cell_to_which_the_indices_refer": {"a_ang": 3.8}, "atoms": [{"element": "Rh", "neighbours_ang": "12 Rh at 2.687", "bader_charge_e": 0.0}]}, "guest_in_the_crystal_r2SCAN": {"distance_from_the_cut's_middle_ang": 1.08, "neighbours_ang": "6 Rh at 2.646, 6 Rh at 2.687", "bader_charge_e": 1.27, "expansion_along_the_normal_on_the_coarser_mesh_ang": 0.0, "that_on_the_finer_mesh_estimated_from_its_remaining_stress_ang": -0.02, "starts_on_the_coarser_mesh": [{"start": "one of the search's, from 6 μB on the guest", "ended": "as the one given"}, {"start": "one of the search's, from 2 μB on the guest", "energy_eV": 0.0}], "structure": {"cell_ang": [[5.374, 0.0, 0.0], [2.687, 4.654, 0.0], [-2.687, -1.551, 15.36]], "atoms_ang": ["Rh 1.344 0.776 1.090", "Rh 2.688 1.552 3.279", "Rh 4.031 2.327 5.489", "Rh 5.373 3.102 7.681", "Rh 6.718 3.879 9.846", "Rh 8.072 4.661 12.110", "Rh 2.698 3.096 1.056", "Rh 4.031 3.878 3.279", "Rh 5.373 4.655 5.485", "Rh 6.718 5.431 7.681", "Rh 8.062 6.205 9.887", "Rh 9.405 6.969 12.110", "Rh 10.749 7.757 14.263", "Rh 4.031 0.788 1.056", "Rh 5.374 1.552 3.279", "Rh 6.718 2.326 5.485", "Rh 8.062 3.102 7.681", "Rh 9.405 3.879 9.887", "Rh 10.738 4.661 12.110", "Rh 12.092 5.430 14.263", "Rh 5.363 3.096 1.056", "Rh 6.718 3.879 3.320", "Rh 8.062 4.655 5.485", "Rh 9.405 5.430 7.677", "Rh 10.748 6.205 9.887", "Rh 12.092 6.981 12.077", "Rh 13.436 7.757 14.263", "V 9.405 5.430 14.263"]}}, "guest_on_a_face_r2SCAN": {"face": "upper", "height_over_the_host's_outermost_atom_ang": -0.1, "neighbours_ang": "3 Rh at 2.565, 6 Rh at 2.689", "bader_charge_e": 1.17, "moment_muB": 1.34, "work_function_eV": {"upper_face": 5.0, "lower_face": 5.13}, "moment_muB_per_cell": 0.06, "starts_on_the_coarser_mesh": [{"start": "one of the search's, from 6 μB on the guest", "energy_eV": 0.01}, {"start": "one of the search's, from 2 μB on the guest", "energy_eV": 0.01}, {"start": "one of the search's, from 6 μB on the guest", "ended": "as the one given"}], "structure": {"cell_ang": [[5.374, 0.0, 0.0], [2.687, 4.654, 0.0], [0.0, 0.0, 25.7]], "atoms_ang": ["Rh 1.338 0.773 6.286", "Rh 2.684 1.550 8.442", "Rh 4.028 2.325 10.629", "Rh 5.374 3.103 12.832", "Rh 6.720 3.880 14.984", "Rh 8.075 4.662 17.250", "Rh 2.681 3.100 6.295", "Rh 4.026 3.874 8.442", "Rh 5.371 4.653 10.616", "Rh 6.718 5.430 12.832", "Rh 8.064 6.207 15.050", "Rh 9.410 6.974 17.250", "Rh 10.767 7.753 19.397", "Rh 4.025 0.772 6.295", "Rh 5.369 1.550 8.442", "Rh 6.715 2.325 10.616", "Rh 8.061 3.103 12.832", "Rh 9.408 3.880 15.050", "Rh 10.745 4.662 17.250", "Rh 12.098 5.448 19.397", "Rh 5.370 3.100 6.295", "Rh 6.713 3.876 8.443", "Rh 8.059 4.653 10.616", "Rh 9.405 5.430 12.832", "Rh 10.752 6.208 15.050", "Rh 12.097 6.984 17.247", "Rh 13.428 7.753 19.396", "V 9.412 5.434 19.300"]}}, "clean_slab_r2SCAN": {"work_function_eV": 5.12, "largest_move_from_the_crystal's_sites_ang": 0.05}, "rigid_opening_with_guests_r2SCAN": {"columns": ["opening_ang", "energy_J_per_m2", "traction_GPa", "largest_moment_muB"], "rows": ["0 | 0.0 | 0.26 | –", "0.25 | 0.453 | 30.5 | –", "0.45 | 1.124 | 35.7 | 1.1", "0.65 | 1.831 | 34.2 | 1.25", "0.9 | 2.619 | 28.6 | 1.36", "1.4 | 3.738 | 16.5 | 1.46", "2.2 | 4.548 | 5.52 | 1.52", "apart | 4.917 | – | 1.53"]}, "rigid_opening_clean_r2SCAN": {"columns": ["opening_ang", "energy_J_per_m2", "traction_GPa"], "rows": ["0 | 0.0 | 0.17", "0.25 | 0.437 | 29.2", "0.45 | 1.093 | 34.5", "0.65 | 1.77 | 32.6", "0.9 | 2.513 | 26.8", "1.4 | 3.545 | 15.1", "2.2 | 4.276 | 4.88", "apart | 4.594 | –"]}, "notes_on_the_results": {"doubts": ["From either of two starts, a single point for PBEsol's value kept under half the moments of the state that it repeats, so it may be another magnetic state's.", "From either of two starts, a single point for RPBE's value kept under half the moments of the state that it repeats, so it may be another magnetic state's.", "r²SCAN gave the host's atoms at the faces moments of up to 0.45 μB, though the crystal isn't a magnet. It tends to overstate metals' magnetism."]}, "run_times": ["r²SCAN relaxation of the crystal, in VASP (1 atoms): 168 s on 16 vCPUs (AMD EPYC).", "a search of cuts and their faces on the learned potential PET-MAD (7 atoms): 60 s on 16 vCPUs (Intel Xeon).", "r²SCAN relaxation of a slab, in VASP (7 atoms): 399 s on 16 vCPUs (AMD EPYC).", "r²SCAN trial of moments, in VASP (7 atoms): 632 s on 16 vCPUs (AMD EPYC).", "r²SCAN relaxation of a slab, from a shake, in VASP (7 atoms): 745 s on 16 vCPUs (AMD EPYC).", "a search of faces in a wider cell on the learned potential PET-MAD (28 atoms): 215 s on 16 vCPUs (AMD EPYC).", "r²SCAN relaxation of a slab, in VASP, 4 runs (28 atoms): 482 to 15,494 s each on 32 vCPUs (AMD EPYC, Intel Xeon).", "r²SCAN trial of moments, in VASP, 5 runs (28 atoms): 1,322 to 1,800 s each on 32 vCPUs (AMD EPYC, Intel Xeon).", "r²SCAN relaxation of a slab, from a shake, in VASP (28 atoms): 6,677 s on 32 vCPUs (AMD EPYC).", "a search of a guest's sites on the learned potential PET-MAD (28 atoms): 85 s on 16 vCPUs (AMD EPYC).", "r²SCAN single point of the closed cell, in VASP, 3 runs (28 atoms): 384 to 1,034 s each on 32 vCPUs (AMD EPYC, Intel Xeon).", "r²SCAN single point of a slab, in VASP, 5 runs (28 atoms): 1,616 to 13,939 s each on 32 vCPUs (AMD EPYC, Intel Xeon).", "r²SCAN single point of a partly opened cut, in VASP, 12 runs (28 atoms): 842 to 5,825 s each on 32 vCPUs (AMD EPYC).", "PBEsol relaxation of the crystal, in VASP (1 atoms): 27 s on 16 vCPUs (AMD EPYC).", "PBEsol single point of the closed cell, in VASP, 2 runs (28 atoms): 416 to 501 s each on 32 vCPUs (AMD EPYC).", "PBEsol single point of a slab, in VASP, 6 runs (28 atoms): 475 to 13,215 s each on 32 vCPUs (AMD EPYC).", "PBEsol single point of a partly opened cut, in VASP, 3 runs (28 atoms): 564 to 1,954 s each on 32 vCPUs (AMD EPYC, Intel Xeon).", "RPBE relaxation of the crystal, in VASP (1 atoms): 35 s on 16 vCPUs (AMD EPYC).", "RPBE single point of the closed cell, in VASP, 2 runs (28 atoms): 401 to 1,875 s each on 32 vCPUs (AMD EPYC).", "RPBE single point of a slab, in VASP, 6 runs (28 atoms): 646 to 6,614 s each on 32 vCPUs (AMD EPYC, Intel Xeon).", "RPBE single point of a partly opened cut, in VASP, 3 runs (28 atoms): 758 to 2,885 s each on 32 vCPUs (AMD EPYC).", "r²SCAN+rVV10 single point of the closed cell, in VASP, 2 runs (28 atoms): 573 to 1,032 s each on 32 vCPUs (AMD EPYC).", "r²SCAN+rVV10 single point of a slab, in VASP, 6 runs (28 atoms): 882 to 8,851 s each on 32 vCPUs (AMD EPYC, Intel Xeon).", "r²SCAN+rVV10 single point of a partly opened cut, in VASP, 2 runs (28 atoms): 1,178 to 3,123 s each on 32 vCPUs (AMD EPYC).", "r²SCAN relaxation of the crystal with its guest, in VASP, 2 runs (28 atoms): 2,549 to 3,465 s each on 32 vCPUs (AMD EPYC)."]}